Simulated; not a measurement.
{"series": "Wet etching by HO₂⁻, as an oxidant, with 3 further water molecules: SiF₃ bound to a dopant", "what_changes": "the group that leaves", "about": "These values are gathered from the members' own records, and the series may have further members that aren't given here. A pair of members is compared in the methods that have both. The methods disagree on it if two put it in opposite orders, each by more than any stated margin, and it's otherwise too close to tell if one is within that margin. Signs are counted likewise. A percentage is null where the mean size is within the margin. Agreement between methods doesn't show that they're right.", "quantities": [{"quantity": "the free-energy barrier at 25 °C, in kJ/mol, as the largest rise from the separate reactants, their complex or an intermediate", "methods_and_checks": ["Each cluster is a free molecule, whose name gives the bond that breaks after a dash, or as atoms 1 and 2 of its SMILES, and one step's rate isn't a film's etch rate. The functionals' values are def2-TZVPD single points by PySCF 2.15.1, in SMD water unless another continuum is named, on B3LYP-D4's structures, which a learned potential proposed, and with B3LYP-D4's vibrations. Any CCSD(T) is Psi4 1.11's DLPNO, with MP2's correction to the basis limit and ωB97M-V's solvation. The separate reactants are the cluster alone, and the etchant with its waters, each at 1 mol/L but for water, which is pure. Every method's barrier is along the path whose top is the lowest found by ωB97M-V, though it may start from a minimum beside that path, and every method's highest free energy is on that same path, which needn't be the lowest by the other methods. These calculations missed their check against measurements. ωB97M-V's barriers are 13 kJ/mol (17%) off on average for molecules in water, and order 49 of 53 clearly different pairs rightly, but its differences are about as far off as the measured ones are large. Against films' etch rates it's 27 kJ/mol (30%) off for Si, Ge and their compounds, and 44 (54%) too low for metals' oxides. It orders only 24 of 35 clear pairs of films rightly, and wrongly makes nitride faster than silica in dilute HF, and Ge slower than Si in H₂O₂.", "In our oxidations by peroxides, ωB97M-V is on average 14 kJ/mol (about 12% of the barrier) above CCSD(T) at 100 highest saddles whose O–O is over 1.7 Å, by up to 49, but on average level with it at 292 shorter ones. So a barrier with a long O–O is probably too high, and its choice between two mechanisms with unlike O–O lengths is unreliable.", "The products' complex is the lowest oxidised form that was found, which may lie further steps beyond the last saddle."], "members": [{"member": "SiF₃–SiH₃", "note": "Oxidation in several steps.", "ωB97M-V": 66.2, "PBE0-D3(BJ)": 62.5, "r²SCAN-D4": 48.1, "LC-ωPBE-D3(BJ)": 70.8, "CCSD(T)": 77.2, "ωB97M-V in C-PCM": 70.3}, {"member": "SiF₃–AsH₂", "note": "Oxidation in several steps.", "ωB97M-V": 47.4, "PBE0-D3(BJ)": 38.3, "r²SCAN-D4": 35.7, "LC-ωPBE-D3(BJ)": 65.8, "ωB97M-V in C-PCM": 45.8}, {"member": "SiF₃–SbH₂", "note": "Oxidation in several steps. Its record lists a doubt.", "ωB97M-V": 32.5, "PBE0-D3(BJ)": 36.4, "r²SCAN-D4": 30.9, "LC-ωPBE-D3(BJ)": 37.4, "ωB97M-V in C-PCM": 35.8}], "agreement": {"margin": 4.0, "all methods": {"on_each_member's_sign": {"agree": 3, "disagree": 0}, "on_each_pair's_order": {"agree": 2, "disagree": 0, "too_close_to_tell": 1}}, "PBE0-D3(BJ) against ωB97M-V": {"on_each_member's_sign": {"agree": 3, "disagree": 0}, "on_each_pair's_order": {"agree": 2, "disagree": 0, "too_close_to_tell": 1}, "mean_difference": -2.97, "mean_absolute_difference_as_percent_of_the_mean_size": 11.4, "mean_absolute_difference_in_changes_between_members_as_percent_of_their_mean_size": 38.6}, "r²SCAN-D4 against ωB97M-V": {"on_each_member's_sign": {"agree": 3, "disagree": 0}, "on_each_pair's_order": {"agree": 3, "disagree": 0}, "mean_difference": -10.5, "mean_absolute_difference_as_percent_of_the_mean_size": 21.5, "mean_absolute_difference_in_changes_between_members_as_percent_of_their_mean_size": 49.0}, "LC-ωPBE-D3(BJ) against ωB97M-V": {"on_each_member's_sign": {"agree": 3, "disagree": 0}, "on_each_pair's_order": {"agree": 3, "disagree": 0}, "mean_difference": 9.3, "mean_absolute_difference_as_percent_of_the_mean_size": 19.1, "mean_absolute_difference_in_changes_between_members_as_percent_of_their_mean_size": 40.9}, "ωB97M-V in C-PCM against ωB97M-V": {"on_each_member's_sign": {"agree": 3, "disagree": 0}, "on_each_pair's_order": {"agree": 3, "disagree": 0}, "mean_difference": 1.93, "mean_absolute_difference_as_percent_of_the_mean_size": 6.2, "mean_absolute_difference_in_changes_between_members_as_percent_of_their_mean_size": 16.9}}}, {"quantity": "the path's highest free energy above the separate reactants at 25 °C, in kJ/mol", "methods_and_checks": ["Each cluster is a free molecule, whose name gives the bond that breaks after a dash, or as atoms 1 and 2 of its SMILES, and one step's rate isn't a film's etch rate. The functionals' values are def2-TZVPD single points by PySCF 2.15.1, in SMD water unless another continuum is named, on B3LYP-D4's structures, which a learned potential proposed, and with B3LYP-D4's vibrations. Any CCSD(T) is Psi4 1.11's DLPNO, with MP2's correction to the basis limit and ωB97M-V's solvation. The separate reactants are the cluster alone, and the etchant with its waters, each at 1 mol/L but for water, which is pure. Every method's barrier is along the path whose top is the lowest found by ωB97M-V, though it may start from a minimum beside that path, and every method's highest free energy is on that same path, which needn't be the lowest by the other methods. These calculations missed their check against measurements. ωB97M-V's barriers are 13 kJ/mol (17%) off on average for molecules in water, and order 49 of 53 clearly different pairs rightly, but its differences are about as far off as the measured ones are large. Against films' etch rates it's 27 kJ/mol (30%) off for Si, Ge and their compounds, and 44 (54%) too low for metals' oxides. It orders only 24 of 35 clear pairs of films rightly, and wrongly makes nitride faster than silica in dilute HF, and Ge slower than Si in H₂O₂.", "In our oxidations by peroxides, ωB97M-V is on average 14 kJ/mol (about 12% of the barrier) above CCSD(T) at 100 highest saddles whose O–O is over 1.7 Å, by up to 49, but on average level with it at 292 shorter ones. So a barrier with a long O–O is probably too high, and its choice between two mechanisms with unlike O–O lengths is unreliable.", "The products' complex is the lowest oxidised form that was found, which may lie further steps beyond the last saddle."], "members": [{"member": "SiF₃–SiH₃", "ωB97M-V": 43.5, "PBE0-D3(BJ)": 50.0, "r²SCAN-D4": 40.8, "LC-ωPBE-D3(BJ)": 50.6, "CCSD(T)": 55.3, "ωB97M-V in C-PCM": 45.1}, {"member": "SiF₃–AsH₂", "ωB97M-V": 36.8, "PBE0-D3(BJ)": 38.3, "r²SCAN-D4": 35.7, "LC-ωPBE-D3(BJ)": 38.6, "ωB97M-V in C-PCM": 45.8}, {"member": "SiF₃–SbH₂", "ωB97M-V": 32.5, "PBE0-D3(BJ)": 36.4, "r²SCAN-D4": 30.9, "LC-ωPBE-D3(BJ)": 35.6, "ωB97M-V in C-PCM": 35.8}], "agreement": {"margin": 4.0, "all methods": {"on_each_member's_sign": {"agree": 3, "disagree": 0}, "on_each_pair's_order": {"agree": 1, "disagree": 0, "too_close_to_tell": 2}}, "PBE0-D3(BJ) against ωB97M-V": {"on_each_member's_sign": {"agree": 3, "disagree": 0}, "on_each_pair's_order": {"agree": 2, "disagree": 0, "too_close_to_tell": 1}, "mean_difference": 3.97, "mean_absolute_difference_as_percent_of_the_mean_size": 10.5, "mean_absolute_difference_in_changes_between_members_as_percent_of_their_mean_size": 45.5}, "r²SCAN-D4 against ωB97M-V": {"on_each_member's_sign": {"agree": 3, "disagree": 0}, "on_each_pair's_order": {"agree": 3, "disagree": 0}, "mean_difference": -1.8, "mean_absolute_difference_as_percent_of_the_mean_size": 4.8, "mean_absolute_difference_in_changes_between_members_as_percent_of_their_mean_size": 14.5}, "LC-ωPBE-D3(BJ) against ωB97M-V": {"on_each_member's_sign": {"agree": 3, "disagree": 0}, "on_each_pair's_order": {"agree": 2, "disagree": 0, "too_close_to_tell": 1}, "mean_difference": 4.0, "mean_absolute_difference_as_percent_of_the_mean_size": 10.6, "mean_absolute_difference_in_changes_between_members_as_percent_of_their_mean_size": 48.2}, "ωB97M-V in C-PCM against ωB97M-V": {"on_each_member's_sign": {"agree": 3, "disagree": 0}, "on_each_pair's_order": {"agree": 2, "disagree": 0, "too_close_to_tell": 1}, "mean_difference": 4.63, "mean_absolute_difference_as_percent_of_the_mean_size": 12.3, "mean_absolute_difference_in_changes_between_members_as_percent_of_their_mean_size": 67.3}}}]}